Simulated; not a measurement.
{"formula": "Sr3(BH4)3(BO3)", "space_group": "Cmc2_1", "property": "effective masses", "method": {"name": "r²SCAN without spin–orbit coupling or phonons, as the bare bands' conductivity masses, averaged over each edge's carriers at 300 K", "program": "The DFT code and BoltzTraP2 26.3.1", "known_error": "We have no test on bands as narrow as its holes', whose masses depend strongly on the functional, and whose real carriers often hop as small polarons, while in our tests the electrons' masses of 12 semiconductors were 8% off HSE06's."}, "notes": ["A carrier's mass is the harmonic mean over directions.", "The distance to the next band is the least at one k-point, among the states within 0.1 eV of the edge.", "The remaining notes are on the crystal's structure and ground state.", "The gap in r²SCAN is typically 20 to 30% too narrow, by our tests."], "structure": {"cell": {"a": 9.384, "b": 8.397, "c": 12.416}, "sites": [["Sr", "4a", 0, 0.0679, 0], ["Sr", "8b", 0.2331, 0.2225, 0.2673], ["H", "4a", 0, 0.3632, 0.7953], ["H", "4a", 0, 0.407, 0.3294], ["H", "8b", 0.1041, 0.4868, 0.1979], ["H", "8b", 0.1249, 0.2325, 0.4575], ["H", "8b", 0.1682, 0.3279, 0.9771], ["H", "8b", 0.1904, 0.1249, 0.5912], ["H", "8b", 0.2403, 0.3518, 0.5608], ["B", "4a", 0, 0.0022, 0.2747], ["B", "4a", 0, 0.4971, 0.7556], ["B", "8b", 0.2233, 0.2205, 0.521], ["O", "4a", 0, 0.1159, 0.1943], ["O", "8b", 0.127, 0.0452, 0.8204]], "relaxed_in": "r²SCAN", "starting_structure": "a guess, made by putting other elements into another crystal's structure, and relaxing or resizing it with learned potentials"}, "values": {"electron_mass_mₑ": 0.84, "electron_masses_by_direction_mₑ": {"along c": 0.68, "along a": 0.81, "along b": 1.1}, "electron_density_of_states_mass_mₑ": 0.83, "effective_density_of_conduction_states_at_300_K_per_cm3": 1.9e+19, "conduction_bottom_at": "Γ", "distance_to_the_next_conduction_band_eV": 0.32, "hole_mass_mₑ": 3.5, "hole_masses_by_direction_mₑ": {"along a": 2.7, "along c": 3.8, "along b": 4.4}, "hole_density_of_states_mass_mₑ": 3.2, "effective_density_of_valence_states_at_300_K_per_cm3": 1.4e+20, "valence_top_at": "Γ", "distance_to_the_next_valence_band_eV": 0.0}, "ground_state": {"method": "r²SCAN", "program": "dft", "energy_above_hull_meV_per_atom": 0, "magnetic_order": "none"}, "run_times": {"this_property": ["r²SCAN single point with band energies, 5 runs (44 atoms, 18 k-points): from 13 s (bands at 27 k-points) to 57 s (bands at 320 k-points) on 16 vCPUs, summing to 3.4 min.", "BoltzTraP2, band interpolation and Boltzmann transport (44 atoms, 4 bands, 256 irreducible k-points): 3 s on 4 vCPUs (AMD EPYC).", "Together these used 55 vCPU-minutes."]}}